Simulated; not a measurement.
{"formula": "FrGeH3", "space_group": "Pmn2_1", "property": "orbital make-up of the electronic states", "method": {"name": "r²SCAN+rVV10, with Löwdin's projections of the states", "program": "our DFT code", "known_error": "In our tests on 61 crystals, our DFT code and VASP agreed within 0.05 eV on a centre and 1 point on a share nine times in ten, but another choice of orbitals often changes a share by 10 to 60% of itself, and typically moves a centre by 0.1 eV, or by 0.3 for an early metal's d and 0.7 for a metal's p."}, "notes": ["Our DFT code projects the states on free atoms' orbitals, made orthogonal by Löwdin's method, and our own script averages over energy, so counts and shares are approximate.", "A shell's centre is the mean energy of the middle 80% of its filled states, over all its element's atoms, and its marks are the means around their 10% and 90% points. Its count includes its share of the bonds, so a formally empty shell has one too.", "Energies are from the valence-band top, and states are counted down to −12 eV, or −17 for Ge 4s and Ge 4p. A shell may have gaps between its marks, so its centre is a mean and needn't be a level. Weight in a distant band can pull a mark far out, and the centre too.", "The shares of the highest filled and the lowest empty state are means over any states that are degenerate with them. Those within 0.3 eV can differ, since a flatter band nearby can outweigh that state.", "The rest of the states lies in shells that aren't named, such as most elements' outer s, or in no orbital, as between the atoms. Most metals' empty p shells aren't projected on, so their neighbours' counts and shares take in part of that weight.", "The values leave out spin–orbit coupling.", "The remaining notes are on the crystal's structure and ground state.", "Nearly all the compounds of Fr from which the hull is built are copies of like elements' compounds, so a missing competing phase is likelier than usual.", "The gap in r²SCAN+rVV10 is typically 20 to 30% too narrow, by our tests."], "caution": "The crystal's structure or ground state is in some doubt; see the notes after the results.", "structure": {"cell": {"a": 6.584, "b": 4.661, "c": 6.496}, "sites": [["Fr", "2a", 0, 0.0014, 0], ["Ge", "2a", 0, 0.5252, 0.5062], ["H", "2a", 0, 0.1814, 0.5094], ["H", "4b", 0.1742, 0.5305, 0.3335]], "relaxed_in": "r²SCAN+rVV10", "starting_structure": "a guess, made by putting other elements into another crystal's structure, with its cell estimated from like compounds, by learned potentials and a fit to DFT's volumes"}, "values": {"filled_shells": {"Ge 4s": {"electrons_per_atom": 1.5, "centre_eV": -7.43, "lower_mark_eV": -9.8, "upper_mark_eV": -0.9}, "Ge 4p": {"electrons_per_atom": 2.9, "centre_eV": -2.64, "lower_mark_eV": -5.0, "upper_mark_eV": -0.8}, "H 1s": {"electrons_per_atom": 1.1, "centre_eV": -4.65, "lower_mark_eV": -9.6, "upper_mark_eV": -2.5}}, "shares_within_0.3_eV_of_the_valence_band_top_percent": {"Ge 4p": 69, "Ge 4s": 16, "H 1s": 11, "the rest": 5}, "shares_within_0.3_eV_of_the_conduction_band_bottom_percent": {"Ge 4p": 46, "H 1s": 19, "Ge 4s": 2, "the rest": 33}, "shares_of_the_highest_filled_state_percent": {"Ge 4p": 71, "Ge 4s": 13, "H 1s": 11, "the rest": 5}, "shares_of_the_lowest_empty_state_percent": {"Ge 4p": 49, "H 1s": 17, "Ge 4s": 2, "the rest": 32}}, "ground_state": {"method": "r²SCAN+rVV10", "program": "our DFT code", "energy_above_hull_meV_per_atom": 0, "magnetic_order": "none"}, "notes_on_the_results": {"notes": ["The remaining notes are on the crystal's structure and ground state.", "The crystal's relaxation moved far from the starting structure."]}, "run_times": {"this_property": ["Our DFT code, r²SCAN+rVV10 single point with density of states (10 atoms, 96 k-points, 972-point k-mesh for the density of states): 20 s on 16 vCPUs (Intel Xeon)."]}}